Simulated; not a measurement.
{"material": "P2₁/c La₂SiO₅(010) on R-3m RbSmS₂(10-14)", "family": "junctions of semiconductors and insulators", "design": {"substrate": "RbSmS2", "film": "La2SiO5", "fit": 1}, "method": "One abrupt interface between two stoichiometric slabs in vacuum, at 0 K, with the film strained to the substrate. Indices are on the axes of each space group's standard setting. Each crystal was relaxed beforehand in r²SCAN+rVV10 in VASP. The learned potential PET-MAD ranked its faces and endings, and with D3 chose the arrangement, and but for magnetic metals and some other magnets set the film's thinning and inner displacements and each slab's far face, which DFT holds as they are. r²SCAN+rVV10 in our DFT code (PAW, 480 eV, dipole correction) relaxed up to 6 Å on each side of the interface, and the same atoms of each slab alone, for up to three pairs of endings. The values are those of the pair with the highest work of separation less the cost of its two cuts, which is the potential's less what the bare slabs gain in DFT. Band edges are those of the unstrained bulk crystals in HSE06, plus any spin–orbit shift from r²SCAN in VASP, lined up by the atoms' potentials in each slab's middle, and followed to the interface along any field there.", "check_against_measurements": {"summary": "The valence offsets were compared with published measurements on 103 pairs, whatever face was measured, and the conduction offsets on 40, many of them derived from measured gaps. They were 0.91 and 0.93 eV off (root mean square). Half of the valence offsets were within 0.38 eV, but 19 missed by over 1 eV, and the worst by 3.9 eV. Sorted afterwards, those with a face that is said to be made neutral by a partly filled plane, or with a warning of a field, did no better than predicting no change, and those with a gap of over 6 eV were about 1.2 eV off. The work and the dipole are unchecked. About a fifth of the library was added after this comparison: most of its magnets, ordered alloys and semimetals, every crystal of over 24 atoms, and those with Pr, Nd or a noble gas.", "properties": {"valence offset": {"bar": "missed, with a mean error in a change of 0.92 eV, against a bar of 0.35 and 1.76 for predicting no change", "least_change_taken_as_resolved": "0.95 eV"}, "conduction offset": {"bar": "missed, with a mean error in a change of 0.70 eV, against a bar of 0.35 and 1.42 for predicting no change", "least_change_taken_as_resolved": "0.95 eV"}}}, "known_limit": "Where our DFT code holds a lanthanide's 4f shell in the core, it uses pslibrary's PAW files with an added f projector. That projector was set by agreement with VASP, so a repeat in VASP isn't wholly independent.", "warnings": ["The 4f electrons of Sm are held in the core, as for a trivalent atom, by pslibrary's PAW files with an added f projector that was set by agreement with VASP.", "Only those faces of La₂SiO₅ that have small cells were tried, so it may have one of lower energy.", "Nothing tests how far the two crystals would react in time, or whether this interface could be grown. Other faces, endings or oxygen contents can give very different values."], "substrate": {"formula": "RbSmS2", "space_group": "R-3m", "lattice_lengths_A": [4.138, 4.138, 22.897], "face": "(10-14)", "cells_in_the_ending": 1, "outer_planes_before_relaxing": "RbSmS, S at 0.4 Å", "on_the_relaxed_bare_face": "each element's outermost atom lies at a depth of 0.0 Å for Rb, 0.0 Å for S and 0.4 Å for Sm", "hse06_gap_eV": 3.09, "r2scan_rvv10_gap_without_spin_orbit_coupling_eV": 2.55, "spin_orbit_coupling_included": true, "bare_ionisation_energy_eV": 5.21, "bare_electron_affinity_eV": 2.12}, "film": {"formula": "La2SiO5", "space_group": "P2_1/c", "lattice_lengths_A": [9.279, 7.502, 7.012], "face": "(010)", "cells_in_the_ending": 1, "outer_planes_before_relaxing": "O, La₂O₂ at 0.8 Å, SiO at 1.3 Å, O at 1.6 Å", "on_the_relaxed_bare_face": "each element's outermost atom lies at a depth of 0.0 Å for O, 0.9 Å for La and 1.2 Å for Si", "note": "The lattice lengths are the unstrained crystal's, and the bare levels the strained film's.", "hse06_gap_eV": 6.24, "r2scan_rvv10_gap_without_spin_orbit_coupling_eV": 5.07, "spin_orbit_coupling_included": true, "bare_ionisation_energy_eV": 6.86, "bare_electron_affinity_eV": 0.61}, "fit": "3 cells of La₂SiO₅(010) on 5 of RbSmS₂(10-14), with [101] along [3-2-1-1], in 186.3 Å² and 360 atoms; the film is strained by +2.6% and −1.8% in the plane and −0.7% along its normal", "values": {"valence_offset_eV": -2.09, "conduction_offset_eV": 1.06, "work_of_separation_J_per_m2": 0.74, "shortest_distance_across_A": 2.24, "interface_dipole_eV": -0.44, "alignment": "straddling (type I), with the lower conduction edge in RbSmS₂ and the higher valence edge in RbSmS₂"}, "standard_errors": {}, "definitions": {"valence_offset_eV": "The film's valence edge less the substrate's.", "conduction_offset_eV": "The film's conduction edge less the substrate's.", "work_of_separation_J_per_m2": "The energy to part the interface into two relaxed slabs, with the film still strained.", "shortest_distance_across_A": "The shortest distance between an atom of the substrate and one of the film.", "interface_dipole_eV": "How far joining raises the film's levels against the substrate's, from where a common vacuum level puts them."}, "search": ["the learned potential PET-MAD, with D3's dispersion, relaxed 32 placings, and has a work of separation of 0.80 J/m² for this one", "RbSmS₂ ends, before relaxing and in one cell of its face, in RbSmS, S at 0.4 Å", "La₂SiO₅ ends, before relaxing and in one cell of its face, in O, La₂O₂ at 0.8 Å, SiO at 1.3 Å, O at 1.6 Å", "the potential has no spin, and was given Y in place of Sm"], "other_endings": [], "bonding": "shortest distance across 2.24 Å (O–Sm, the film's atom first); contacts within 1.17 times their covalent radii and 0.7 Å of both atoms' shortest: O–Sm 1.6 per nm² at 2.24–2.28 Å, La–S 3.2 per nm² at 2.86–3.56 Å, O–Rb 3.8 per nm² at 2.93–3.34 Å, La–Rb 1.1 per nm² at 3.37–3.51 Å, Si–Rb 0.5 per nm² at 3.83 Å", "structure": {"cell_A": [[4.138, 9.005, 0.0], [-16.553, 9.005, 0.0], [0.0, 0.0, 50.4]], "symbols": "S Rb Sm S S Rb Sm S S Rb Sm S S Rb Sm S S Rb Sm S S Rb Sm S S Rb Sm S S Rb Sm S S Rb Sm S S Rb Sm S S Rb Sm S S Rb Sm S S Rb Sm S S Rb Sm S S Rb Sm S S Rb Sm S S Rb Sm S S Rb Sm S S Rb Sm S S Rb Sm S S Rb Sm S S Rb Sm S S Rb Sm S S Rb Sm S S Rb Sm S S Rb Sm S S Rb Sm S S Rb Sm S S Rb Sm S S Rb Sm S O La O O La Si O O O O Si La O O La O O La O O La Si O O O O Si La O O La O O La O O La Si O O O O Si La O O La O O La O O La Si O O O O Si La O O La O O La O O La Si O O O O Si La O O La O O La O O La Si O O O O Si La O O La O O La O O La Si O O O O Si La O O La O O La O O La Si O O O O Si La O O La O O La O O La Si O O O O Si La O O La O O La O O La Si O O O O Si La O O La O O La O O La Si O O O O Si La O O La O O La O O La Si O O O O Si La O O La O O La O O La Si O O O O Si La O O La O O La O O La Si O O O O Si La O O La O O La O O La Si O O O O Si La O O La O", "substrate_atoms": 120, "positions_from_the_learned_potential_A": [[-12.41, 11.27, 7.41], [-14.48, 8.54, 7.39], [-10.35, 12.98, 7.83], [-8.27, 14.89, 7.82], [-10.34, 13.09, 10.45], [-12.41, 10.41, 10.56], [-12.42, 14.99, 10.57], [-10.35, 16.82, 10.79], [-12.41, 14.9, 13.34], [-10.35, 12.3, 13.55], [-10.35, 16.81, 13.55], [-8.28, 9.71, 13.77], [-10.35, 16.8, 16.38], [-12.41, 14.21, 16.59], [-12.41, 9.7, 16.59], [-10.35, 11.61, 16.8], [-12.43, 9.68, 19.34], [-10.3, 16.05, 19.54], [-10.34, 11.49, 19.57], [-8.32, 13.36, 19.89], [-10.52, 11.45, 22.39], [-12.74, 8.91, 23.03], [-12.45, 13.42, 22.22], [-10.55, 15.27, 22.63], [-8.27, 11.27, 7.41], [-10.34, 8.54, 7.39], [-6.21, 12.98, 7.83], [-8.27, 5.89, 7.82], [-6.21, 13.09, 10.45], [-8.28, 10.41, 10.56], [-8.28, 14.99, 10.57], [-10.35, 7.82, 10.79], [-8.28, 14.9, 13.34], [-6.21, 12.3, 13.55], [-10.35, 7.8, 13.55], [-4.14, 9.71, 13.77], [-10.35, 7.79, 16.38], [-8.28, 14.21, 16.59], [-8.28, 9.7, 16.59], [-6.21, 11.61, 16.8], [-8.27, 9.68, 19.36], [-10.38, 7.05, 19.68], [-6.2, 11.59, 19.6], [-4.14, 13.4, 19.74], [-6.12, 11.61, 22.44], [-8.09, 9.12, 22.58], [-8.42, 13.37, 22.7], [-10.38, 6.18, 22.89], [-4.14, 11.27, 7.41], [-6.2, 8.54, 7.39], [-6.21, 3.98, 7.83], [-4.14, 5.89, 7.82], [-6.21, 4.09, 10.45], [-4.14, 10.41, 10.56], [-8.28, 5.98, 10.57], [-6.21, 7.82, 10.79], [-8.28, 5.89, 13.34], [-2.07, 12.3, 13.55], [-6.21, 7.8, 13.55], [-0.0, 9.71, 13.77], [-6.21, 7.79, 16.38], [-8.28, 5.2, 16.59], [-4.14, 9.7, 16.59], [-2.07, 11.61, 16.8], [-4.16, 9.69, 19.32], [-6.23, 7.03, 19.49], [-2.07, 11.51, 19.53], [-4.1, 4.42, 19.69], [-1.97, 11.49, 22.21], [-4.21, 8.89, 22.43], [-8.11, 4.41, 22.48], [-6.13, 6.26, 22.58], [0.0, 2.27, 7.41], [2.07, 8.54, 7.39], [-14.48, 12.98, 7.83], [-12.41, 14.89, 7.82], [-14.48, 13.09, 10.45], [0.0, 1.41, 10.56], [-0.0, 5.98, 10.57], [2.07, 7.82, 10.79], [0.0, 5.89, 13.34], [-14.48, 12.3, 13.55], [2.07, 7.8, 13.55], [-12.41, 9.71, 13.77], [2.07, 7.79, 16.38], [0.0, 5.2, 16.59], [0.0, 0.7, 16.59], [-14.48, 11.61, 16.8], [-0.01, 0.69, 19.31], [2.06, 7.09, 19.67], [-14.51, 11.56, 19.52], [-12.41, 13.41, 19.63], [-14.47, 11.61, 22.22], [0.03, 0.18, 22.39], [0.08, 4.46, 22.6], [2.27, 6.22, 23.03], [-4.14, 2.27, 7.41], [-2.06, 8.54, 7.39], [-2.07, 3.98, 7.83], [0.0, 5.89, 7.82], [-2.07, 4.09, 10.45], [0.0, 10.41, 10.56], [-4.14, 5.98, 10.57], [-2.07, 7.82, 10.79], [-4.14, 5.89, 13.34], [-2.07, 3.3, 13.55], [-2.07, 7.8, 13.55], [-0.0, 0.71, 13.77], [-2.07, 7.79, 16.38], [-4.14, 5.2, 16.59], [0.0, 9.7, 16.59], [-2.07, 2.61, 16.8], [0.04, 9.7, 19.34], [-2.02, 7.11, 19.62], [-2.05, 2.56, 19.56], [-0.01, 4.44, 19.8], [-2.07, 2.61, 22.41], [0.19, 9.11, 23.3], [-4.19, 4.45, 22.29], [-2.16, 6.28, 22.81], [-14.56, 11.24, 43.01], [-13.36, 13.01, 41.97], [-7.58, 8.57, 42.22], [-13.19, 15.38, 42.2], [1.27, 7.2, 42.18], [-14.67, 10.15, 41.86], [1.07, 4.87, 41.79], [-11.04, 12.96, 41.44], [-13.5, 10.65, 40.8], [-9.11, 10.11, 40.87], [-9.78, 13.67, 40.7], [-9.27, 7.6, 40.56], [-11.6, 8.37, 40.44], [-0.31, 6.27, 40.28], [-11.24, 10.9, 40.04], [-9.43, 12.75, 39.42], [-12.96, 12.8, 39.4], [-14.76, 10.9, 38.65], [-13.3, 15.34, 38.55], [-8.11, 8.45, 38.52], [-12.8, 7.55, 38.49], [-13.15, 13.77, 38.14], [-12.62, 10.05, 38.06], [-10.17, 10.69, 37.81], [-14.38, 13.15, 37.26], [-11.92, 13.79, 37.03], [-11.43, 10.12, 36.94], [-11.8, 16.28, 36.63], [0.09, 6.4, 36.61], [-11.26, 8.53, 36.53], [-9.78, 12.92, 36.41], [-11.65, 11.1, 35.69], [-15.1, 11.1, 35.68], [-13.23, 12.92, 34.96], [-7.81, 8.53, 34.83], [-13.02, 15.4, 34.76], [1.31, 7.28, 34.74], [-14.88, 10.12, 34.42], [1.18, 4.78, 34.34], [-10.93, 13.15, 34.1], [-13.63, 10.7, 33.54], [-9.19, 10.06, 33.3], [-9.68, 13.73, 33.22], [-9.31, 7.57, 32.9], [-11.54, 8.45, 32.89], [-0.2, 6.31, 32.81], [-11.33, 10.93, 32.69], [-9.46, 12.75, 31.96], [-12.91, 12.75, 31.96], [-14.78, 10.93, 31.23], [-13.3, 15.32, 31.11], [-8.1, 8.45, 31.03], [-12.76, 7.57, 31.02], [-13.13, 13.73, 30.7], [-12.64, 10.06, 30.62], [-10.18, 10.7, 30.38], [-14.36, 13.05, 29.81], [-11.97, 13.82, 29.55], [-11.43, 10.13, 29.51], [-11.77, 16.39, 29.07], [0.09, 6.42, 29.16], [-11.22, 8.57, 29.1], [-9.83, 13.0, 29.03], [-11.67, 11.15, 28.3], [0.83, 2.18, 27.38], [-13.29, 12.98, 27.5], [-7.67, 8.77, 27.52], [-12.96, 15.41, 27.17], [1.31, 7.4, 27.16], [-14.75, 10.14, 26.56], [1.14, 4.91, 26.96], [-11.01, 13.22, 26.56], [-13.38, 10.93, 26.13], [-8.78, 9.69, 25.33], [-9.66, 13.93, 25.93], [-9.51, 7.4, 25.3], [-11.39, 8.68, 25.63], [-0.3, 6.44, 25.55], [-10.84, 10.88, 25.78], [-9.08, 13.03, 24.75], [-0.76, 11.24, 43.01], [-3.7, 4.01, 41.97], [-14.48, 8.57, 42.22], [-3.53, 6.37, 42.2], [-5.63, 7.2, 42.18], [-0.87, 10.15, 41.86], [-5.83, 4.87, 41.79], [-1.39, 3.96, 41.44], [0.29, 10.65, 40.8], [-16.01, 10.11, 40.87], [-0.12, 4.67, 40.7], [-12.03, 16.6, 40.56], [2.19, 8.37, 40.44], [-7.21, 6.27, 40.28], [-1.58, 1.9, 40.04], [0.22, 3.75, 39.42], [-3.3, 3.79, 39.4], [-0.97, 10.9, 38.65], [-3.65, 6.33, 38.55], [-15.01, 8.45, 38.52], [1.0, 7.55, 38.49], [-3.49, 4.76, 38.14], [1.17, 10.05, 38.06], [-0.51, 1.69, 37.81], [-4.73, 4.14, 37.26], [-2.27, 4.78, 37.03], [-1.77, 1.11, 36.94], [-2.14, 7.28, 36.63], [-6.81, 6.4, 36.61], [2.54, 8.53, 36.53], [-0.12, 3.92, 36.41], [-1.99, 2.09, 35.69], [-1.3, 11.1, 35.68], [-3.57, 3.92, 34.96], [-14.71, 8.53, 34.83], [-3.36, 6.4, 34.76], [-5.59, 7.28, 34.74], [-1.08, 10.12, 34.42], [-5.71, 4.78, 34.34], [-1.28, 4.14, 34.1], [0.17, 10.7, 33.54], [0.47, 1.06, 33.3], [-0.03, 4.73, 33.22], [-12.07, 16.57, 32.9], [2.25, 8.45, 32.89], [-7.1, 6.31, 32.81], [-1.68, 1.92, 32.69], [0.19, 3.75, 31.96], [-3.26, 3.75, 31.96], [-0.99, 10.93, 31.23], [-3.65, 6.31, 31.11], [-14.99, 8.45, 31.03], [1.03, 7.57, 31.02], [-3.48, 4.73, 30.7], [1.16, 10.06, 30.62], [-0.52, 1.7, 30.38], [-4.72, 4.12, 29.83], [-2.29, 4.81, 29.58], [-1.77, 1.12, 29.51], [-2.12, 7.32, 29.13], [-6.79, 6.39, 29.11], [2.54, 8.56, 29.07], [-0.15, 3.99, 28.99], [-2.0, 2.13, 28.29], [-1.41, 11.22, 27.97], [-3.67, 3.95, 27.53], [-14.54, 8.83, 27.53], [-3.37, 6.44, 27.23], [-5.65, 7.35, 27.11], [-0.95, 10.2, 26.78], [-5.75, 4.78, 26.62], [-1.37, 4.27, 26.77], [0.42, 10.83, 26.14], [-15.61, 9.59, 25.26], [-0.11, 4.88, 25.91], [-12.18, 16.28, 25.16], [2.49, 8.62, 25.56], [-7.43, 6.44, 25.7], [-1.2, 1.83, 25.83], [0.04, 3.85, 24.69], [-7.66, 11.24, 43.01], [-6.46, 13.01, 41.97], [-0.68, 8.57, 42.22], [-10.43, 6.37, 42.2], [-12.53, 7.2, 42.18], [-7.77, 10.15, 41.86], [-8.59, 13.87, 41.79], [-4.15, 12.96, 41.44], [-6.6, 10.65, 40.8], [-2.22, 10.11, 40.87], [-7.02, 4.67, 40.7], [-2.38, 7.6, 40.56], [-4.71, 8.37, 40.44], [-9.97, 15.27, 40.28], [-4.34, 10.9, 40.04], [-6.67, 3.75, 39.42], [-6.06, 12.8, 39.4], [-7.86, 10.9, 38.65], [-10.54, 6.33, 38.55], [-1.21, 8.45, 38.52], [-5.9, 7.55, 38.49], [-6.25, 13.77, 38.14], [-5.72, 10.05, 38.06], [-3.27, 10.69, 37.81], [-7.48, 13.15, 37.26], [-5.02, 13.79, 37.03], [-4.53, 10.12, 36.94], [-9.04, 7.28, 36.63], [-9.57, 15.4, 36.61], [-4.36, 8.53, 36.53], [-7.02, 3.92, 36.41], [-4.75, 11.1, 35.69], [-8.2, 11.1, 35.68], [-6.33, 12.92, 34.96], [-0.91, 8.53, 34.83], [-10.26, 6.4, 34.76], [-12.49, 7.28, 34.74], [-7.98, 10.12, 34.42], [-8.47, 13.79, 34.34], [-4.04, 13.15, 34.1], [-6.73, 10.7, 33.54], [-2.29, 10.06, 33.3], [-6.92, 4.73, 33.22], [-2.42, 7.57, 32.9], [-4.65, 8.45, 32.89], [-9.86, 15.32, 32.81], [-4.44, 10.93, 32.69], [-6.71, 3.75, 31.96], [-6.02, 12.75, 31.96], [-7.89, 10.93, 31.23], [-10.54, 6.31, 31.11], [-1.2, 8.45, 31.03], [-5.87, 7.57, 31.02], [-6.24, 13.73, 30.7], [-5.74, 10.06, 30.62], [-3.28, 10.7, 30.38], [-7.48, 13.06, 29.83], [-5.05, 13.8, 29.58], [-4.52, 10.09, 29.51], [-8.98, 7.34, 29.08], [-9.62, 15.45, 29.21], [-4.35, 8.52, 29.1], [-7.03, 3.94, 29.02], [-4.72, 11.05, 28.25], [-8.87, 11.18, 27.5], [-6.43, 13.02, 27.58], [-0.83, 8.66, 27.38], [-10.27, 6.42, 27.25], [-12.54, 7.46, 27.27], [-7.92, 10.15, 26.66], [-8.56, 13.97, 27.15], [-4.11, 13.19, 26.93], [-6.58, 10.95, 26.23], [-2.07, 9.97, 25.61], [-7.19, 4.86, 25.86], [-2.41, 7.54, 25.46], [-4.5, 8.59, 25.46], [-9.97, 15.5, 25.69], [-4.29, 10.86, 25.67], [-3.41, 12.96, 24.57]], "relaxed_positions_A": [[-12.41, 11.27, 7.41], [-14.48, 8.54, 7.39], [-10.35, 12.98, 7.83], [-8.27, 14.89, 7.82], [-10.34, 13.09, 10.45], [-12.41, 10.41, 10.56], [-12.42, 14.99, 10.57], [-10.35, 16.82, 10.79], [-12.41, 14.9, 13.34], [-10.35, 12.3, 13.55], [-10.35, 16.81, 13.55], [-8.28, 9.71, 13.77], [-10.35, 16.8, 16.38], [-12.41, 14.21, 16.59], [-12.41, 9.7, 16.59], [-10.35, 11.61, 16.8], [-12.44, 9.65, 19.41], [-10.3, 16.07, 19.58], [-10.34, 11.49, 19.63], [-8.32, 13.42, 19.93], [-10.52, 11.44, 22.51], [-12.71, 8.93, 23.13], [-12.43, 13.47, 22.33], [-10.52, 15.36, 22.73], [-8.27, 11.27, 7.41], [-10.34, 8.54, 7.39], [-6.21, 12.98, 7.83], [-8.27, 5.89, 7.82], [-6.21, 13.09, 10.45], [-8.28, 10.41, 10.56], [-8.28, 14.99, 10.57], [-10.35, 7.82, 10.79], [-8.28, 14.9, 13.34], [-6.21, 12.3, 13.55], [-10.35, 7.8, 13.55], [-4.14, 9.71, 13.77], [-10.35, 7.79, 16.38], [-8.28, 14.21, 16.59], [-8.28, 9.7, 16.59], [-6.21, 11.61, 16.8], [-8.26, 9.65, 19.43], [-10.39, 7.07, 19.75], [-6.2, 11.6, 19.66], [-4.13, 13.46, 19.76], [-6.12, 11.61, 22.56], [-8.09, 9.13, 22.67], [-8.39, 13.41, 22.81], [-10.37, 6.27, 23.03], [-4.14, 11.27, 7.41], [-6.2, 8.54, 7.39], [-6.21, 3.98, 7.83], [-4.14, 5.89, 7.82], [-6.21, 4.09, 10.45], [-4.14, 10.41, 10.56], [-8.28, 5.98, 10.57], [-6.21, 7.82, 10.79], [-8.28, 5.89, 13.34], [-2.07, 12.3, 13.55], [-6.21, 7.8, 13.55], [0.0, 9.71, 13.77], [-6.21, 7.79, 16.38], [-8.28, 5.2, 16.59], [-4.14, 9.7, 16.59], [-2.07, 11.61, 16.8], [-4.16, 9.66, 19.39], [-6.22, 7.05, 19.52], [-2.07, 11.52, 19.59], [-4.1, 4.48, 19.74], [-1.97, 11.5, 22.32], [-4.2, 8.96, 22.53], [-8.12, 4.49, 22.58], [-6.13, 6.37, 22.64], [0.0, 2.27, 7.41], [2.07, 8.54, 7.39], [-14.48, 12.98, 7.83], [-12.41, 14.89, 7.82], [-14.48, 13.09, 10.45], [0.0, 1.41, 10.56], [-0.0, 5.98, 10.57], [2.07, 7.82, 10.79], [0.0, 5.89, 13.34], [-14.48, 12.3, 13.55], [2.07, 7.8, 13.55], [-12.41, 9.71, 13.77], [2.07, 7.79, 16.38], [0.0, 5.2, 16.59], [0.0, 0.7, 16.59], [-14.48, 11.61, 16.8], [-0.01, 0.66, 19.38], [2.05, 7.11, 19.71], [-14.51, 11.57, 19.59], [-12.41, 13.48, 19.68], [-14.47, 11.63, 22.34], [0.04, 0.19, 22.48], [0.08, 4.56, 22.71], [2.3, 6.32, 23.18], [-4.14, 2.27, 7.41], [-2.06, 8.54, 7.39], [-2.07, 3.98, 7.83], [0.0, 5.89, 7.82], [-2.07, 4.09, 10.45], [0.0, 10.41, 10.56], [-4.14, 5.98, 10.57], [-2.07, 7.82, 10.79], [-4.14, 5.89, 13.34], [-2.07, 3.3, 13.55], [-2.07, 7.8, 13.55], [0.0, 0.71, 13.77], [-2.07, 7.79, 16.38], [-4.14, 5.2, 16.59], [0.0, 9.7, 16.59], [-2.07, 2.61, 16.8], [0.04, 9.67, 19.41], [-2.03, 7.13, 19.66], [-2.05, 2.57, 19.63], [-0.0, 4.5, 19.83], [-2.05, 2.62, 22.55], [0.2, 9.13, 23.44], [-4.18, 4.5, 22.41], [-2.15, 6.39, 22.9], [-14.57, 11.29, 43.14], [-13.36, 13.06, 42.1], [-7.59, 8.62, 42.35], [-13.19, 15.43, 42.33], [1.26, 7.25, 42.31], [-14.67, 10.2, 41.99], [1.06, 4.92, 41.92], [-11.05, 13.01, 41.57], [-13.51, 10.7, 40.93], [-9.12, 10.16, 41.0], [-9.79, 13.72, 40.83], [-9.28, 7.65, 40.69], [-11.61, 8.42, 40.57], [-0.32, 6.32, 40.41], [-11.25, 10.95, 40.17], [-9.44, 12.8, 39.55], [-12.96, 12.84, 39.53], [-14.77, 10.95, 38.78], [-13.31, 15.39, 38.68], [-8.12, 8.5, 38.65], [-12.8, 7.6, 38.62], [-13.15, 13.82, 38.27], [-12.63, 10.1, 38.19], [-10.17, 10.74, 37.94], [-14.39, 13.2, 37.39], [-11.93, 13.84, 37.16], [-11.43, 10.17, 37.07], [-11.8, 16.33, 36.76], [0.08, 6.45, 36.74], [-11.26, 8.58, 36.66], [-9.78, 12.97, 36.54], [-11.65, 11.15, 35.82], [-15.1, 11.15, 35.81], [-13.23, 12.97, 35.09], [-7.82, 8.58, 34.96], [-13.02, 15.45, 34.89], [1.3, 7.32, 34.87], [-14.88, 10.17, 34.55], [1.18, 4.83, 34.47], [-10.94, 13.2, 34.24], [-13.63, 10.75, 33.67], [-9.2, 10.11, 33.43], [-9.69, 13.78, 33.35], [-9.32, 7.62, 33.03], [-11.55, 8.49, 33.02], [-0.21, 6.36, 32.94], [-11.34, 10.98, 32.82], [-9.47, 12.8, 32.09], [-12.92, 12.8, 32.09], [-14.79, 10.98, 31.36], [-13.31, 15.37, 31.24], [-8.1, 8.49, 31.16], [-12.77, 7.62, 31.15], [-13.14, 13.78, 30.83], [-12.64, 10.11, 30.75], [-10.18, 10.75, 30.51], [-14.37, 13.09, 29.93], [-11.97, 13.88, 29.67], [-11.43, 10.18, 29.63], [-11.77, 16.43, 29.2], [0.08, 6.48, 29.3], [-11.23, 8.62, 29.21], [-9.85, 13.04, 29.15], [-11.67, 11.2, 28.42], [0.87, 2.26, 27.54], [-13.31, 13.02, 27.62], [-7.71, 8.8, 27.59], [-12.97, 15.46, 27.29], [1.31, 7.44, 27.29], [-14.76, 10.21, 26.68], [1.13, 4.97, 27.1], [-11.03, 13.28, 26.71], [-13.38, 10.99, 26.25], [-8.78, 9.79, 25.44], [-9.68, 13.97, 26.06], [-9.47, 7.5, 25.45], [-11.39, 8.74, 25.76], [-0.31, 6.48, 25.65], [-10.85, 10.95, 25.87], [-9.16, 13.02, 24.89], [-0.77, 11.29, 43.14], [-3.71, 4.06, 42.1], [-14.48, 8.62, 42.35], [-3.54, 6.42, 42.33], [-5.64, 7.25, 42.31], [-0.88, 10.2, 41.99], [-5.83, 4.92, 41.92], [-1.4, 4.01, 41.57], [0.29, 10.7, 40.93], [-16.02, 10.16, 41.0], [-0.13, 4.72, 40.83], [-12.04, 16.65, 40.69], [2.18, 8.42, 40.57], [-7.21, 6.32, 40.41], [-1.59, 1.94, 40.17], [0.22, 3.8, 39.55], [-3.31, 3.84, 39.53], [-0.97, 10.95, 38.78], [-3.65, 6.38, 38.68], [-15.01, 8.5, 38.65], [0.99, 7.6, 38.62], [-3.5, 4.81, 38.27], [1.17, 10.1, 38.19], [-0.52, 1.74, 37.94], [-4.73, 4.19, 37.39], [-2.27, 4.83, 37.16], [-1.78, 1.16, 37.07], [-2.15, 7.32, 36.76], [-6.81, 6.45, 36.74], [2.53, 8.58, 36.66], [-0.13, 3.97, 36.54], [-2.0, 2.14, 35.82], [-1.31, 11.15, 35.81], [-3.58, 3.97, 35.09], [-14.71, 8.58, 34.96], [-3.37, 6.45, 34.89], [-5.6, 7.32, 34.87], [-1.09, 10.17, 34.55], [-5.72, 4.83, 34.47], [-1.28, 4.19, 34.24], [0.16, 10.75, 33.67], [0.46, 1.11, 33.43], [-0.03, 4.78, 33.35], [-12.08, 16.62, 33.03], [2.24, 8.49, 33.02], [-7.1, 6.36, 32.94], [-1.68, 1.97, 32.82], [0.18, 3.8, 32.09], [-3.26, 3.8, 32.09], [-0.99, 10.98, 31.36], [-3.65, 6.36, 31.24], [-15.0, 8.49, 31.16], [1.02, 7.62, 31.15], [-3.48, 4.78, 30.83], [1.15, 10.11, 30.75], [-0.53, 1.75, 30.51], [-4.73, 4.16, 29.96], [-2.3, 4.86, 29.7], [-1.78, 1.17, 29.64], [-2.13, 7.36, 29.25], [-6.8, 6.46, 29.25], [2.54, 8.61, 29.19], [-0.16, 4.03, 29.11], [-2.0, 2.18, 28.41], [-1.43, 11.26, 28.1], [-3.67, 3.99, 27.68], [-14.58, 8.85, 27.6], [-3.38, 6.49, 27.34], [-5.65, 7.39, 27.24], [-0.95, 10.26, 26.91], [-5.76, 4.83, 26.79], [-1.38, 4.32, 26.9], [0.4, 10.91, 26.26], [-15.64, 9.7, 25.37], [-0.12, 4.92, 26.04], [-12.16, 16.39, 25.31], [2.48, 8.69, 25.71], [-7.41, 6.48, 25.78], [-1.22, 1.9, 25.93], [0.04, 3.87, 24.84], [-7.67, 11.29, 43.14], [-6.47, 13.06, 42.1], [-0.69, 8.62, 42.35], [-10.43, 6.42, 42.33], [-12.53, 7.25, 42.31], [-7.78, 10.2, 41.99], [-8.59, 13.92, 41.92], [-4.15, 13.01, 41.57], [-6.61, 10.7, 40.93], [-2.22, 10.16, 41.0], [-7.03, 4.72, 40.83], [-2.38, 7.65, 40.69], [-4.71, 8.42, 40.57], [-9.97, 15.32, 40.41], [-4.35, 10.95, 40.17], [-6.68, 3.8, 39.55], [-6.07, 12.84, 39.53], [-7.87, 10.95, 38.78], [-10.55, 6.38, 38.68], [-1.22, 8.5, 38.65], [-5.9, 7.6, 38.62], [-6.26, 13.82, 38.27], [-5.73, 10.1, 38.19], [-3.28, 10.74, 37.94], [-7.49, 13.2, 37.39], [-5.03, 13.84, 37.16], [-4.54, 10.17, 37.07], [-9.05, 7.32, 36.76], [-9.57, 15.45, 36.74], [-4.37, 8.58, 36.66], [-7.03, 3.97, 36.54], [-4.76, 11.15, 35.82], [-8.21, 11.15, 35.81], [-6.34, 12.97, 35.09], [-0.92, 8.58, 34.96], [-10.26, 6.45, 34.89], [-12.49, 7.32, 34.87], [-7.99, 10.17, 34.55], [-8.48, 13.84, 34.47], [-4.04, 13.2, 34.24], [-6.74, 10.75, 33.67], [-2.3, 10.11, 33.43], [-6.93, 4.78, 33.35], [-2.42, 7.62, 33.03], [-4.65, 8.49, 33.02], [-9.86, 15.37, 32.94], [-4.44, 10.98, 32.82], [-6.71, 3.8, 32.09], [-6.02, 12.8, 32.09], [-7.89, 10.98, 31.36], [-10.55, 6.36, 31.24], [-1.21, 8.49, 31.16], [-5.87, 7.62, 31.15], [-6.24, 13.78, 30.83], [-5.75, 10.11, 30.75], [-3.29, 10.75, 30.51], [-7.48, 13.1, 29.95], [-5.06, 13.86, 29.7], [-4.53, 10.14, 29.63], [-9.0, 7.38, 29.21], [-9.62, 15.51, 29.34], [-4.36, 8.57, 29.21], [-7.05, 3.99, 29.14], [-4.72, 11.12, 28.37], [-8.85, 11.24, 27.66], [-6.44, 13.06, 27.7], [-0.82, 8.71, 27.5], [-10.28, 6.47, 27.36], [-12.55, 7.51, 27.38], [-7.93, 10.21, 26.78], [-8.57, 14.02, 27.27], [-4.14, 13.26, 27.03], [-6.57, 11.01, 26.36], [-2.06, 10.02, 25.72], [-7.18, 4.89, 25.98], [-2.41, 7.61, 25.57], [-4.5, 8.64, 25.61], [-9.96, 15.54, 25.78], [-4.27, 10.9, 25.81], [-3.33, 12.97, 24.7]], "largest_force_eV_per_A": 0.075}, "run_times": ["structure search with the learned potential PET-MAD and D3 (360 atoms): 1,277 s on 16 vCPUs (AMD EPYC).", "r²SCAN+rVV10 potentials and edges of a bulk crystal in our DFT code, 2 runs (4 to 32 atoms): 11 to 19 s each on 16 vCPUs (AMD EPYC, Intel Xeon).", "HSE06 band edges of a bulk crystal in our DFT code (4 atoms): 29 s on 16 vCPUs (AMD EPYC).", "HSE06 band edges of a bulk crystal in our DFT code (32 atoms): 12 s on 60 vCPUs (AMD EPYC).", "r²SCAN+rVV10 relaxation of a slab in our DFT code (360 atoms): 1,197 s on 60 vCPUs (AMD EPYC).", "r²SCAN+rVV10 single point of a slab in our DFT code (360 atoms): 296 s on 60 vCPUs (AMD EPYC).", "r²SCAN+rVV10 relaxation of a slab in our DFT code, 2 runs (120 to 240 atoms): 282 to 314 s each on 16 vCPUs (AMD EPYC, Intel Xeon).", "r²SCAN+rVV10 single point of a slab in our DFT code, 2 runs (120 to 240 atoms): 55 to 170 s each on 16 vCPUs (AMD EPYC)."]}